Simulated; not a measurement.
{"material": "F-43m BP(110) on P-3m1 CaMg₂Bi₂(0001)", "family": "junctions of semiconductors and insulators", "design": {"substrate": "CaMg2Bi2", "film": "BP", "fit": 1}, "method": "One abrupt interface between two stoichiometric slabs in vacuum, at 0 K, with the film strained to the substrate. Indices are on the axes of each space group's standard setting. Each crystal was relaxed beforehand in r²SCAN+rVV10 in VASP. The learned potential PET-MAD ranked its faces and endings, and with D3 chose the arrangement, and but for magnetic metals and some other magnets set the film's thinning and inner displacements and each slab's far face, which DFT holds as they are. r²SCAN+rVV10 in our DFT code (PAW, 480 eV, dipole correction) relaxed up to 6 Å on each side of the interface, and the same atoms of each slab alone, for up to three pairs of endings. The values are those of the pair with the highest work of separation less the cost of its two cuts, which is the potential's less what the bare slabs gain in DFT. Band edges are those of the unstrained bulk crystals in HSE06, plus any spin–orbit shift, lined up by the atoms' potentials in each slab's middle, and followed to the interface along any field there. The spin–orbit shifts of CaMg₂Bi₂ are HSE06's own, on that build. They're how far the whole zone's edges move, against the mean potential, when the coupling is turned on.", "check_against_measurements": {"summary": "The valence offsets were compared with published measurements on 103 pairs, whatever face was measured, and the conduction offsets on 40, many of them derived from measured gaps. They were 0.91 and 0.93 eV off (root mean square). Half of the valence offsets were within 0.38 eV, but 19 missed by over 1 eV, and the worst by 3.9 eV. Sorted afterwards, those with a face that is said to be made neutral by a partly filled plane, or with a warning of a field, did no better than predicting no change, and those with a gap of over 6 eV were about 1.2 eV off. The work and the dipole are unchecked. About a fifth of the library was added after this comparison: most of its magnets, ordered alloys and semimetals, every crystal of over 24 atoms, and those with Pr, Nd or a noble gas.", "properties": {"valence offset": {"bar": "missed, with a mean error in a change of 0.92 eV, against a bar of 0.35 and 1.76 for predicting no change", "least_change_taken_as_resolved": "0.95 eV"}, "conduction offset": {"bar": "missed, with a mean error in a change of 0.70 eV, against a bar of 0.35 and 1.42 for predicting no change", "least_change_taken_as_resolved": "0.95 eV"}}}, "known_limit": "Our DFT code often warns that a k-mesh, which is shifted off Γ, lacks the crystal's symmetry. For 107 bulk crystals with that warning, the HSE06 gaps were within 0.1 eV of VASP's. Its effect on the slabs is untested.", "warnings": ["Nothing tests how far the two crystals would react in time, or whether this interface could be grown. Other faces, endings or oxygen contents can give very different values."], "caution": "Some of these results are doubtful; see the notes after them.", "substrate": {"formula": "CaMg2Bi2", "space_group": "P-3m1", "lattice_lengths_A": [4.734, 4.734, 7.651], "face": "(0001)", "cells_in_the_ending": 1, "outer_planes_before_relaxing": "Mg, Bi at 1.0 Å, Ca at 2.8 Å", "on_the_relaxed_bare_face": "each element's outermost atom lies at a depth of 0.0 Å for Mg, 0.6 Å for Bi and 2.6 Å for Ca", "hse06_gap_eV": 0.5, "r2scan_rvv10_gap_without_spin_orbit_coupling_eV": 1.05, "spin_orbit_coupling_included": true, "bare_ionisation_energy_eV": 3.22, "bare_electron_affinity_eV": 2.72}, "film": {"formula": "BP", "space_group": "F-43m", "lattice_lengths_A": [4.527, 4.527, 4.527], "face": "(110)", "cells_in_the_ending": 1, "outer_planes_before_relaxing": "BP, BP at 1.6 Å", "on_the_relaxed_bare_face": "each element's outermost atom lies at a depth of 0.0 Å for P and 0.4 Å for B", "note": "The lattice lengths are the unstrained crystal's, and the bare levels the strained film's.", "hse06_gap_eV": 1.95, "r2scan_rvv10_gap_without_spin_orbit_coupling_eV": 1.38, "spin_orbit_coupling_included": false, "bare_ionisation_energy_eV": 6.39, "bare_electron_affinity_eV": 4.44}, "fit": "5 cells of BP(110) on 4 of CaMg₂Bi₂(0001), with [001] along [11-20], in 77.6 Å² and 200 atoms; the film is strained by +4.6% and +2.5% in the plane and −1.0% along its normal", "values": {"valence_offset_eV": -1.35, "conduction_offset_eV": 0.1, "work_of_separation_J_per_m2": 0.69, "shortest_distance_across_A": 2.29, "interface_dipole_eV": 1.82, "alignment": "between types I and II, as the two conduction edges are nearly level"}, "standard_errors": {}, "definitions": {"valence_offset_eV": "The film's valence edge less the substrate's.", "conduction_offset_eV": "The film's conduction edge less the substrate's.", "work_of_separation_J_per_m2": "The energy to part the interface into two relaxed slabs, with the film still strained.", "shortest_distance_across_A": "The shortest distance between an atom of the substrate and one of the film.", "interface_dipole_eV": "How far joining raises the film's levels against the substrate's, from where a common vacuum level puts them."}, "search": ["the learned potential PET-MAD, with D3's dispersion, relaxed 32 placings, and has a work of separation of 0.84 J/m² for this one", "CaMg₂Bi₂ ends, before relaxing and in one cell of its face, in Mg, Bi at 1.0 Å, Ca at 2.8 Å", "BP ends, before relaxing and in one cell of its face, in BP, BP at 1.6 Å"], "other_endings": [], "bonding": "shortest distance across 2.29 Å (B–Mg, the film's atom first); contacts within 1.17 times their covalent radii and 0.7 Å of both atoms' shortest: B–Mg 2.6 per nm² at 2.29–2.50 Å, P–Mg 5.2 per nm² at 2.46–2.76 Å, P–Bi 1.3 per nm² at 2.74 Å", "structure": {"cell_A": [[4.734, 0.0, 0.0], [0.0, 16.399, 0.0], [0.0, 0.0, 57.6]], "symbols": "Mg Bi Ca Bi Mg Mg Bi Ca Bi Mg Mg Bi Ca Bi Mg Mg Bi Ca Bi Mg Mg Bi Ca Bi Mg Mg Bi Ca Bi Mg Mg Bi Ca Bi Mg Mg Bi Ca Bi Mg Mg Bi Ca Bi Mg Mg Bi Ca Bi Mg Mg Bi Ca Bi Mg Mg Bi Ca Bi Mg B P B P B P B P B P B P B P B P B P B P B P B P B P B P B P B P B P B P B P B P B P B P B P B P B P B P B P B P B P B P B P B P B P B P B P B P B P B P B P B P B P B P B P B P B P B P B P B P B P B P B P B P B P B P B P B P B P B P B P B P B P B P B P B P B P B P B P B P B P B P", "substrate_atoms": 60, "positions_from_the_learned_potential_A": [[2.37, 1.37, 7.18], [0.0, 2.74, 7.8], [0.0, 0.0, 9.77], [2.37, 1.37, 11.63], [0.0, 2.73, 12.62], [2.37, 1.37, 14.59], [0.0, 2.73, 15.59], [0.0, 0.0, 17.43], [2.37, 1.37, 19.28], [0.0, 2.73, 20.27], [2.37, 1.37, 22.24], [4.71, 2.76, 23.28], [4.62, 0.03, 24.95], [2.18, 0.9, 27.11], [4.47, 2.47, 27.52], [4.73, 5.47, 7.18], [2.37, 6.84, 7.8], [2.37, 4.1, 9.77], [4.73, 5.47, 11.63], [2.37, 6.83, 12.62], [4.73, 5.47, 14.59], [2.37, 6.83, 15.59], [2.37, 4.1, 17.43], [4.73, 5.47, 19.28], [2.37, 6.83, 20.27], [4.73, 5.47, 22.24], [2.37, 6.82, 23.33], [2.27, 4.0, 25.23], [4.67, 5.33, 27.14], [3.19, 7.47, 28.39], [2.37, 9.57, 7.18], [0.0, 10.94, 7.8], [0.0, 8.2, 9.77], [2.37, 9.57, 11.63], [0.0, 10.93, 12.62], [2.37, 9.57, 14.59], [0.0, 10.93, 15.59], [0.0, 8.2, 17.43], [2.37, 9.57, 19.28], [0.0, 10.93, 20.27], [2.37, 9.57, 22.24], [0.03, 10.9, 23.21], [0.02, 8.25, 25.22], [2.26, 9.79, 27.11], [4.58, 11.31, 27.45], [4.73, 13.67, 7.18], [2.37, 15.04, 7.8], [2.37, 12.3, 9.77], [0.0, 13.67, 11.63], [2.37, 15.03, 12.62], [0.0, 13.67, 14.59], [2.37, 15.03, 15.59], [2.37, 12.3, 17.43], [0.0, 13.67, 19.28], [2.37, 15.03, 20.27], [0.0, 13.67, 22.24], [2.35, 15.05, 23.16], [2.49, 12.32, 24.93], [0.27, 13.82, 26.37], [2.9, 14.6, 28.15], [3.76, 8.47, 49.98], [2.81, 6.83, 50.42], [1.61, 6.83, 48.78], [0.49, 8.47, 48.78], [3.96, 8.47, 47.19], [2.79, 6.83, 47.19], [1.6, 6.83, 45.6], [0.43, 8.47, 45.6], [3.97, 8.47, 44.02], [2.8, 6.83, 44.02], [1.6, 6.83, 42.43], [0.43, 8.47, 42.43], [3.97, 8.47, 40.85], [2.8, 6.83, 40.85], [1.6, 6.83, 39.26], [0.43, 8.47, 39.26], [3.97, 8.47, 37.68], [2.8, 6.83, 37.68], [1.6, 6.83, 36.09], [0.43, 8.47, 36.09], [3.97, 8.47, 34.52], [2.81, 6.83, 34.52], [1.61, 6.83, 32.96], [0.44, 8.47, 32.94], [3.98, 8.47, 31.38], [2.83, 6.84, 31.38], [1.57, 6.86, 29.96], [0.45, 8.41, 29.8], [3.76, 11.75, 49.98], [2.81, 10.11, 50.42], [1.61, 10.11, 48.78], [0.49, 11.75, 48.78], [3.96, 11.75, 47.19], [2.79, 10.11, 47.19], [1.6, 10.11, 45.6], [0.43, 11.75, 45.6], [3.97, 11.75, 44.02], [2.8, 10.11, 44.02], [1.6, 10.11, 42.43], [0.43, 11.75, 42.43], [3.97, 11.75, 40.85], [2.8, 10.11, 40.85], [1.6, 10.11, 39.26], [0.43, 11.75, 39.26], [3.97, 11.75, 37.68], [2.8, 10.11, 37.68], [1.6, 10.11, 36.09], [0.43, 11.75, 36.09], [3.97, 11.75, 34.51], [2.8, 10.11, 34.5], [1.6, 10.11, 32.91], [0.42, 11.75, 32.92], [3.96, 11.74, 31.34], [2.82, 10.09, 31.29], [1.52, 10.07, 29.81], [0.47, 11.76, 29.79], [3.76, 15.03, 49.98], [2.81, 13.39, 50.42], [1.61, 13.39, 48.78], [0.49, 15.03, 48.78], [3.96, 15.03, 47.19], [2.79, 13.39, 47.19], [1.6, 13.39, 45.6], [0.43, 15.03, 45.6], [3.97, 15.03, 44.02], [2.8, 13.39, 44.02], [1.6, 13.39, 42.43], [0.43, 15.03, 42.43], [3.97, 15.03, 40.85], [2.8, 13.39, 40.85], [1.6, 13.39, 39.26], [0.43, 15.03, 39.26], [3.97, 15.03, 37.68], [2.8, 13.39, 37.68], [1.6, 13.39, 36.09], [0.43, 15.03, 36.09], [3.97, 15.03, 34.51], [2.8, 13.39, 34.51], [1.59, 13.39, 32.93], [0.43, 15.03, 32.93], [3.96, 15.05, 31.36], [2.82, 13.4, 31.32], [1.46, 13.42, 29.97], [0.39, 15.03, 29.73], [3.76, 1.91, 49.98], [2.81, 0.27, 50.42], [1.61, 0.27, 48.78], [0.49, 1.91, 48.78], [3.96, 1.91, 47.19], [2.79, 0.27, 47.19], [1.6, 0.27, 45.6], [0.43, 1.91, 45.6], [3.97, 1.91, 44.02], [2.8, 0.27, 44.02], [1.6, 0.27, 42.43], [0.43, 1.91, 42.43], [3.97, 1.91, 40.85], [2.8, 0.27, 40.85], [1.6, 0.27, 39.26], [0.43, 1.91, 39.26], [3.97, 1.91, 37.68], [2.8, 0.27, 37.68], [1.6, 0.27, 36.09], [0.43, 1.91, 36.09], [3.97, 1.91, 34.52], [2.8, 0.27, 34.5], [1.59, 0.27, 32.91], [0.42, 1.9, 32.94], [3.95, 1.9, 31.38], [2.8, 0.27, 31.29], [1.51, 0.29, 29.78], [0.44, 1.94, 29.84], [3.76, 5.19, 49.98], [2.81, 3.55, 50.42], [1.61, 3.55, 48.78], [0.49, 5.19, 48.78], [3.96, 5.19, 47.19], [2.79, 3.55, 47.19], [1.6, 3.55, 45.6], [0.43, 5.19, 45.6], [3.97, 5.19, 44.02], [2.8, 3.55, 44.02], [1.6, 3.55, 42.43], [0.43, 5.19, 42.43], [3.97, 5.19, 40.85], [2.8, 3.55, 40.85], [1.6, 3.55, 39.26], [0.43, 5.19, 39.26], [3.97, 5.19, 37.68], [2.8, 3.55, 37.68], [1.6, 3.55, 36.09], [0.43, 5.19, 36.09], [3.97, 5.19, 34.51], [2.8, 3.55, 34.51], [1.59, 3.55, 32.94], [0.45, 5.2, 32.93], [3.97, 5.2, 31.34], [2.87, 3.55, 31.35], [1.45, 3.54, 30.12], [0.56, 5.22, 29.78]], "relaxed_positions_A": [[2.37, 1.37, 7.18], [0.0, 2.74, 7.8], [0.0, 0.0, 9.77], [2.37, 1.37, 11.63], [0.0, 2.73, 12.62], [2.37, 1.37, 14.59], [0.0, 2.73, 15.59], [0.0, 0.0, 17.43], [2.37, 1.37, 19.28], [0.0, 2.73, 20.27], [2.37, 1.37, 22.24], [4.7, 2.76, 23.3], [4.64, -0.02, 24.98], [2.15, 0.8, 27.2], [4.43, 2.44, 27.53], [4.73, 5.47, 7.18], [2.37, 6.84, 7.8], [2.37, 4.1, 9.77], [4.73, 5.47, 11.63], [2.37, 6.83, 12.62], [4.73, 5.47, 14.59], [2.37, 6.83, 15.59], [2.37, 4.1, 17.43], [4.73, 5.47, 19.28], [2.37, 6.83, 20.27], [4.73, 5.47, 22.24], [2.37, 6.8, 23.32], [2.25, 4.02, 25.25], [4.66, 5.29, 27.14], [3.14, 7.48, 28.37], [2.37, 9.57, 7.18], [0.0, 10.94, 7.8], [0.0, 8.2, 9.77], [2.37, 9.57, 11.63], [0.0, 10.93, 12.62], [2.37, 9.57, 14.59], [0.0, 10.93, 15.59], [0.0, 8.2, 17.43], [2.37, 9.57, 19.28], [0.0, 10.93, 20.27], [2.37, 9.57, 22.24], [0.04, 10.89, 23.18], [-0.0, 8.25, 25.17], [2.25, 9.73, 26.97], [4.57, 11.22, 27.5], [4.73, 13.67, 7.18], [2.37, 15.04, 7.8], [2.37, 12.3, 9.77], [0.0, 13.67, 11.63], [2.37, 15.03, 12.62], [0.0, 13.67, 14.59], [2.37, 15.03, 15.59], [2.37, 12.3, 17.43], [0.0, 13.67, 19.28], [2.37, 15.03, 20.27], [0.0, 13.67, 22.24], [2.36, 15.05, 23.16], [2.51, 12.26, 24.9], [0.32, 13.73, 26.36], [2.95, 14.44, 28.14], [3.75, 8.5, 50.02], [2.8, 6.86, 50.45], [1.6, 6.86, 48.82], [0.48, 8.5, 48.82], [3.95, 8.5, 47.23], [2.78, 6.86, 47.23], [1.59, 6.86, 45.64], [0.42, 8.5, 45.64], [3.96, 8.5, 44.06], [2.78, 6.86, 44.06], [1.59, 6.86, 42.47], [0.42, 8.5, 42.47], [3.96, 8.5, 40.89], [2.78, 6.86, 40.89], [1.59, 6.86, 39.3], [0.42, 8.5, 39.3], [3.96, 8.5, 37.72], [2.78, 6.86, 37.72], [1.59, 6.86, 36.13], [0.42, 8.5, 36.13], [3.96, 8.51, 34.55], [2.79, 6.87, 34.56], [1.6, 6.87, 32.99], [0.42, 8.5, 32.97], [3.96, 8.49, 31.41], [2.8, 6.87, 31.41], [1.58, 6.89, 29.94], [0.41, 8.43, 29.8], [3.75, 11.78, 50.02], [2.8, 10.14, 50.45], [1.6, 10.14, 48.82], [0.48, 11.78, 48.82], [3.95, 11.78, 47.23], [2.78, 10.14, 47.23], [1.59, 10.14, 45.64], [0.42, 11.78, 45.64], [3.96, 11.78, 44.06], [2.78, 10.14, 44.06], [1.59, 10.14, 42.47], [0.42, 11.78, 42.47], [3.96, 11.78, 40.89], [2.78, 10.14, 40.89], [1.59, 10.14, 39.3], [0.42, 11.78, 39.3], [3.96, 11.78, 37.72], [2.78, 10.14, 37.72], [1.59, 10.14, 36.13], [0.42, 11.78, 36.13], [3.96, 11.78, 34.54], [2.78, 10.15, 34.53], [1.58, 10.14, 32.93], [0.41, 11.78, 32.94], [3.93, 11.78, 31.36], [2.81, 10.12, 31.32], [1.45, 10.1, 29.89], [0.46, 11.8, 29.81], [3.75, 15.06, 50.02], [2.8, 13.42, 50.45], [1.6, 13.42, 48.82], [0.48, 15.06, 48.82], [3.95, 15.06, 47.23], [2.78, 13.42, 47.23], [1.59, 13.42, 45.64], [0.42, 15.06, 45.64], [3.96, 15.06, 44.06], [2.78, 13.42, 44.06], [1.59, 13.42, 42.47], [0.42, 15.06, 42.47], [3.96, 15.06, 40.89], [2.78, 13.42, 40.89], [1.59, 13.42, 39.3], [0.42, 15.06, 39.3], [3.96, 15.06, 37.72], [2.78, 13.42, 37.72], [1.59, 13.42, 36.13], [0.42, 15.06, 36.13], [3.96, 15.06, 34.54], [2.79, 13.42, 34.53], [1.58, 13.42, 32.94], [0.41, 15.06, 32.95], [3.94, 15.07, 31.39], [2.8, 13.43, 31.33], [1.48, 13.46, 29.91], [0.36, 15.05, 29.77], [3.75, 1.94, 50.02], [2.8, 0.3, 50.45], [1.6, 0.3, 48.82], [0.48, 1.94, 48.82], [3.95, 1.94, 47.23], [2.78, 0.3, 47.23], [1.59, 0.3, 45.64], [0.42, 1.94, 45.64], [3.96, 1.94, 44.06], [2.78, 0.3, 44.06], [1.59, 0.3, 42.47], [0.42, 1.94, 42.47], [3.96, 1.94, 40.89], [2.78, 0.3, 40.89], [1.59, 0.3, 39.3], [0.42, 1.94, 39.3], [3.96, 1.94, 37.72], [2.78, 0.3, 37.72], [1.59, 0.3, 36.13], [0.42, 1.94, 36.13], [3.96, 1.94, 34.55], [2.78, 0.3, 34.53], [1.58, 0.3, 32.93], [0.41, 1.93, 32.96], [3.92, 1.93, 31.41], [2.77, 0.29, 31.31], [1.48, 0.31, 29.79], [0.42, 1.97, 29.85], [3.75, 5.22, 50.02], [2.8, 3.58, 50.45], [1.6, 3.58, 48.82], [0.48, 5.22, 48.82], [3.95, 5.22, 47.23], [2.78, 3.58, 47.23], [1.59, 3.58, 45.64], [0.42, 5.22, 45.64], [3.96, 5.22, 44.06], [2.78, 3.58, 44.06], [1.59, 3.58, 42.47], [0.42, 5.22, 42.47], [3.96, 5.22, 40.89], [2.78, 3.58, 40.89], [1.59, 3.58, 39.3], [0.42, 5.22, 39.3], [3.96, 5.22, 37.72], [2.78, 3.58, 37.72], [1.59, 3.58, 36.13], [0.42, 5.22, 36.13], [3.96, 5.22, 34.54], [2.79, 3.58, 34.54], [1.56, 3.58, 32.96], [0.43, 5.24, 32.95], [3.96, 5.25, 31.35], [2.86, 3.59, 31.38], [1.41, 3.58, 30.16], [0.56, 5.28, 29.8]], "largest_force_eV_per_A": 0.067}, "notes_on_the_results": {"warnings": ["The joined cell has next to no gap in r²SCAN, so the offsets depend on how the states there are filled.", "The comparison with measurements had no search of the whole zone, and took every spin–orbit shift from r²SCAN, so it doesn't test how the edges of CaMg₂Bi₂ are found here."]}, "run_times": ["structure search with the learned potential PET-MAD and D3 (200 atoms): 529 s on 16 vCPUs (AMD EPYC).", "r²SCAN+rVV10 potentials and edges of a bulk crystal in our DFT code, 2 runs (2 to 5 atoms): 5 to 6 s each on 16 vCPUs (AMD EPYC, Intel Xeon).", "HSE06 band edges of a bulk crystal in our DFT code, 2 runs (2 to 5 atoms): 7 to 15 s each on 16 vCPUs (AMD EPYC, Intel Xeon).", "r²SCAN+rVV10 relaxation of a slab in our DFT code, 3 runs (60 to 200 atoms): 57 to 968 s each on 16 vCPUs (AMD EPYC).", "r²SCAN+rVV10 single point of a slab in our DFT code, 3 runs (60 to 200 atoms): 48 to 353 s each on 16 vCPUs (AMD EPYC, Intel Xeon).", "HSE06 band edges of CaMg₂Bi₂, at listed points and over the zone, in our DFT code (5 atoms): 13 s on 16 vCPUs (AMD EPYC).", "HSE06 band edges of CaMg₂Bi₂ over the zone, without and with spin–orbit coupling, each started from r²SCAN, in our DFT code (5 atoms): 109 s on 16 vCPUs (Intel Xeon).", "HSE06 band edges of BP, at listed points and over the zone, in our DFT code (2 atoms): 7 s on 16 vCPUs (AMD EPYC)."]}